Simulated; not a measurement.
{"reaction": "Ru(cod)(CO)2 + H2 → RuH2(cod)(CO)2", "what": "Oxidative addition in the gas: the metal inserts into the H–H bond of H2.", "abbreviations": {"cod": "1,5-cyclooctadiene, C8H12"}, "about": "One reaction of two uncharged molecules in the gas. The first is a precursor for atomic layer or chemical vapour deposition, a fragment of one or the product of its earlier exchanges, and the other a co-reactant, etchant, by-product or radical that it may meet. Such reactions run where doses overlap, and are only analogues of those on a surface. The reaction was listed by rule, so the same pair may react faster in another way, and its molecules may never have been made. Each is taken as a monomer, though some, such as BH3 and many of Al's, dimerise. Formulas show which atoms are joined, and no multiple bonds.", "method": {"program": "PySCF 2.15.1, in Gaussian basis sets with density fitting. Elements beyond Kr have scalar-relativistic core potentials, and lighter ones no relativity.", "search": "The learned potential OrbMol-v2 searched each molecule's shapes, conformers and spins. It sought the path from random guesses with the bonds half made, and by drawing the free molecules together, and followed each saddle down on both sides. Isomers of one complex are taken to interconvert freely.", "structures": "The lowest few forms of each molecule and the lowest path's saddles were relaxed in ωB97X-D3(BJ), in def2-TZVP with def2-SVP on C and H. So were that path's intermediates, and the reactants' complex and the deepest one where the potential binds them by over 34 kJ/mol, in one whole spin. That functional also gave the harmonic vibrations (by finite differences), the dipoles, the Mayer bond orders and the Hirshfeld charges, whose free atoms are spherical, spin-restricted Hartree–Fock ones.", "energies": "Single points on those structures in def2-TZVPD, with no counterpoise correction. ωB97M-V is the main method, and each molecule has the spin that is lowest in it. Open shells are unrestricted, and so is a singlet saddle, pair's complex or molecule with a partly filled d shell, where ωB97X-D3(BJ) finds that lower. Those states were tested for stability only in that functional, from which the others start. The d⁰ molecules of Cr, Ru and Os were tested too, unless a doubt says otherwise, but are taken as open shells only where all four functionals prefer that by 8 kJ/mol or more, since exact exchange favours it. Other singlet molecules are restricted and untested. r²SCAN has no exact exchange, and usually puts barriers too low. Spin–orbit coupling is left out, but for the levels of free O, OH and halogen atoms, which are from separate first-order PBE0 runs in our DFT code.", "thermal_terms": "Ideal gases at 1 bar, of rigid rotors with unscaled harmonic vibrations, each in one conformer. The entropy of modes under about 100 cm⁻¹ is damped by Grimme's formula. All the methods share these terms.", "rates": "Transition-state theory from the free reactants over each saddle, with Eckart's tunnelling. That is in series with their meeting, as hard spheres 5 Å across, and with the products' parting, by detailed balance with such a meeting (or for a single product, with its falling apart at kT/h). They're forward rates, in the limit of high pressure, with any complex in a steady state. An error of 10 kJ/mol changes one eightfold at 300 °C. The shared entropies' error can be tenfold too, and isn't in the spread."}, "known_errors": ["Against measurements on small molecules, ωB97M-V missed three of our five marks. Its reaction enthalpies are off by 7 kJ/mol on average (8%) in 27 cases with no transition metal, which passed, and by 20 (24%) in 14 with one, which missed. Its 16 rates of abstraction are off threefold on average, which passed. Its 12 other rates are off twentyfold, and their changes between like cases by 106%, which missed. The worst are its only two of transition metals: Ti(NMe2)4 with NH3 is ten million times too slow, for no known reason, and Fe(CO)4 with H2, which changes spin, 20,000 times too fast. Its 20 activation energies are off by 7 kJ/mol (42%), which missed. In that order CCSD(T), which lacks that Ti case, is off by 6%, 16%, elevenfold, eightfold and 21%. Four more cases have no calculated rate. Nearly all the rates are of silanes and germanes, and none is of Mo, W, Ru, Rh or Ir, nor of an exchange between centres, a silylation, an addition to an oxo or a transfer of O.", "In 47 random cases with a rate, most of them small, a separate search from other random starts gave one over ten times higher in 1 (2%), by 300,000 times, and over ten times lower in 2.", "DFT refines only the potential's lowest saddle for a stage, unless that fails. "], "molecules": {"Ru(cod)(CO)2": {"spin": "singlet", "charges_e": ["Ru +0.24"], "dipole_D": 3.51, "symmetry_number": 1}, "H2": {"spin": "singlet", "reacting_bonds": ["H–H 0.76 Å, order 1.00"], "dipole_D": 0.0, "symmetry_number": 2}, "RuH2(cod)(CO)2": {"spin": "singlet", "reacting_bonds": ["Ru–H 1.62 Å, order 0.77", "Ru–H 1.60 Å, order 0.87"], "charges_e": ["Ru +0.24"], "dipole_D": 3.86, "symmetry_number": 1}}, "the_parted_bond_in_the_product": "H–H 2.00 Å, order 0.00", "reaction_enthalpy_at_298_K_kJ_mol": {"ωB97M-V": -100.4, "PW6B95-D3(BJ)": -72.4, "PBE0-D3(BJ)": -84.1, "r²SCAN-D4": -77.0, "range": "28.0 kJ/mol, 34% of their mean size", "signs": "agree"}, "of_which_zero_point_kJ_mol": 20.9, "reaction_entropy_at_298_K_J_mol_K": -130.2, "ωB97M-V_reaction_free_energy_at_1_bar_kJ_mol": {"100 °C": -51.8, "200 °C": -38.5, "300 °C": -25.0, "400 °C": -11.6}, "paths": [{"whole_spin": "singlet", "tries": 176, "path": "The lowest found. A lower one may exist.", "stages": [{"no_barrier": "On the potential the free reactants can fall together into an intermediate with both the old and the new bonds with no barrier. ωB97X-D3(BJ) single points at 25 places on that approach, from +11 to -72 kJ/mol over those molecules in their lowest spins, show none over 4 kJ/mol, though one between two of them wouldn't show, and that functional and basis tend to bind more than ωB97M-V does."}, {"saddle_between": "an intermediate with both the old and the new bonds and the product, by descents on the potential, whose saddle is like this one", "imaginary_mode_cm-1": "459i", "enthalpy_over_the_free_reactants_at_298_K_kJ_mol": {"ωB97M-V": -67.7, "PW6B95-D3(BJ)": -42.0, "PBE0-D3(BJ)": -58.3, "r²SCAN-D4": -49.5, "range": "25.7 kJ/mol, 47% of their mean size", "signs": "agree"}, "of_which_zero_point_kJ_mol": 13.9, "entropy_at_298_K_J_mol_K": -131.5, "parting": ["H–H 1.05 Å, order 0.40"], "forming": ["Ru–H 1.67 Å, order 0.51", "Ru–H 1.67 Å, order 0.53"], "charge_on_the_first_reactants_atoms_e": 0.06, "structure_Å": "Ru 0.00 0.00 0.00; C -1.61 1.47 0.73; H -2.22 1.72 -0.14; C -0.38 2.10 0.84; H -0.11 2.77 0.03; C 0.33 2.34 2.17; H -0.43 2.40 2.97; H 0.81 3.33 2.13; C 1.37 1.27 2.49; H 1.55 1.21 3.58; H 2.33 1.56 2.04; C 1.01 -0.10 1.94; H 1.86 -0.79 1.92; C -0.28 -0.71 2.05; H -0.28 -1.80 2.08; C -1.45 -0.06 2.78; H -1.07 0.52 3.63; H -2.07 -0.85 3.23; C -2.35 0.81 1.89; H -3.15 0.19 1.46; H -2.86 1.59 2.48; C 1.14 -1.41 -0.48; O 1.85 -2.28 -0.74; C -1.59 -0.86 -0.72; O -2.51 -1.39 -1.14; H 1.09 0.96 -0.81; H 0.27 0.79 -1.44"}], "lowest_complexes_found": [{"what": "an intermediate with both the old and the new bonds", "enthalpy_over_the_free_reactants_at_298_K_kJ_mol": {"ωB97M-V": -63.6, "PW6B95-D3(BJ)": -39.7, "PBE0-D3(BJ)": -54.8, "r²SCAN-D4": -45.4, "range": "23.9 kJ/mol, 47% of their mean size", "signs": "agree"}, "entropy_at_298_K_J_mol_K": -126.5, "parting": ["H–H 0.94 Å, order 0.52"], "forming": ["Ru–H 1.71 Å, order 0.41", "Ru–H 1.72 Å, order 0.43"], "charge_on_the_first_reactants_atoms_e": 0.03}]}], "rates": {"°C": [100, 200, 300, 400], "log10_rate_constant_cm3_per_molecule_and_s": {"ωB97M-V": [-8.8, -8.8, -8.7, -8.7], "PW6B95-D3(BJ)": [-8.8, -8.9, -9.3, -9.7], "PBE0-D3(BJ)": [-8.8, -8.8, -8.8, -8.9], "r²SCAN-D4": [-8.8, -8.8, -8.9, -9.2], "range": [0.0, 0.1, 0.6, 1.0]}, "ωB97M-V_log10_chance_per_collision": [0.0, 0.0, 0.0, 0.0], "ωB97M-V_limited_at_300_°C_by": "the reactants' meeting, so this is only a ceiling, and the need to line up can make the real rate far lower", "ωB97M-V_tunnelling_factor_at_the_highest_saddle": [1.0, 1.0, 1.0, 1.0]}, "doubts": ["A single product has to lose its energy in collisions, so at a reactor's low pressure the rate can be far lower, or the product may fall apart in another way.", "Some of these results are doubtful; see the notes after them."], "notes_on_the_results": {"doubts": ["Its highest saddle lies below the free reactants in electronic energy, where transition-state theory overstates the rate."]}, "run_times": ["search over shapes, conformers and spins, with the learned potential OrbMol-v2, 2 runs (25 to 27 atoms): 83 to 94 s each on 16 vCPUs (Intel Xeon).", "ωB97X-D3(BJ) relaxations and vibrations, and single points in four functionals, in PySCF, 2 runs (25 to 27 atoms): 3,634 to 4,448 s each on 16 vCPUs (AMD EPYC, Intel Xeon).", "search over shapes, conformers and spins, with the learned potential OrbMol-v2 (2 atoms): 12 s on 4 vCPUs (Intel Xeon).", "ωB97X-D3(BJ) relaxations and vibrations, and single points in four functionals, in PySCF (2 atoms): 8 s on 4 vCPUs (AMD EPYC).", "search for a reaction's path, with the learned potential OrbMol-v2, 2 runs (27 atoms): 1,072 to 1,495 s each on 16 vCPUs (AMD EPYC).", "ωB97X-D3(BJ) single points along a path, in PySCF (27 atoms): 845 s on 16 vCPUs (AMD EPYC).", "ωB97X-D3(BJ) saddle search and vibrations, and single points in four functionals, in PySCF (27 atoms): 2,211 s on 16 vCPUs (AMD EPYC).", "ωB97X-D3(BJ) relaxation of a complex, its vibrations, and single points in four functionals, in PySCF (27 atoms): 3,532 s on 16 vCPUs (AMD EPYC)."]}